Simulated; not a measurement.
{"series": "Adsorption of trimethylsilyl compounds, Me3SiX, on TiN(111), with a full layer of O in the places of the next N", "what_changes": "the group X", "about": "These values are gathered from the members' own records, and the series may have further members that aren't given here. A pair of members is compared in the methods that have both. The methods disagree on it if two put it in opposite orders, each by more than any stated margin, and it's otherwise too close to tell if one is within that margin. Signs are counted likewise. A percentage is null where the mean size is within the margin. Agreement between methods doesn't show that they're right.", "quantities": [{"quantity": "adsorption energy, in eV", "methods_and_checks": ["Plane-wave PAW DFT, with one adsorbate in a periodic slab's cell. A learned potential proposed the poses, r²SCAN+rVV10 relaxed the best, and the other functionals took its lowest structure, which they relaxed again on metals and left as it was elsewhere, so another form may be lower in them. Each value is for the lowest structure found in which the adsorbate stays whole, counted from the clean slab and the free adsorbate, and is negative for binding. A member that reacted in every start, or in effect in its lowest structure, is missing. Reactions weren't searched for and no barrier was calculated, so a member with no remark on a lower product may be only metastable too. Members can also differ in their cell, as each one's coverage shows, and unlike surfaces in their slab's thickness and in how fully they're ended."], "members": [{"member": "SiHMe3", "note": "1.1 per nm²; no bond to the surface; its class is unchecked against measurements", "r²SCAN+rVV10": -0.35, "rev-vdW-DF2": -0.31, "vdW-DF2": -0.35}, {"member": "SiMe4", "note": "1.1 per nm²; no bond to the surface; its class is unchecked against measurements", "r²SCAN+rVV10": -0.37, "rev-vdW-DF2": -0.32, "vdW-DF2": -0.36}, {"member": "SiMe3Cl", "note": "1.1 per nm²; no bond to the surface; its class is unchecked against measurements", "r²SCAN+rVV10": -0.4, "rev-vdW-DF2": -0.35, "vdW-DF2": -0.39}, {"member": "SiMe3(OMe)", "note": "1.1 per nm²; O bonded to the surface's Ti at 2.01 Å, with 3 Ti–N bonds of the slab opened; its class is unchecked against measurements", "r²SCAN+rVV10": -0.86, "rev-vdW-DF2": -0.74, "vdW-DF2": -1.35}, {"member": "SiMe3(OEt)", "note": "1.1 per nm²; O bonded to the surface's Ti at 2.00 Å, with 3 Ti–N bonds of the slab opened; its class is unchecked against measurements", "r²SCAN+rVV10": -1.0, "rev-vdW-DF2": -0.87, "vdW-DF2": -1.48}, {"member": "SiMe3(NMe2)", "note": "1.1 per nm²; N bonded to the surface's Ti at 2.11 Å, with 3 Ti–N bonds of the slab opened; its class is unchecked against measurements", "r²SCAN+rVV10": -1.3, "rev-vdW-DF2": -1.15, "vdW-DF2": -1.68}, {"member": "SiMe3(NEt2)", "note": "1.1 per nm²; N bonded to the surface's Ti at 2.15 Å, with 3 Ti–N bonds of the slab opened; its class is unchecked against measurements", "r²SCAN+rVV10": -1.23, "rev-vdW-DF2": -1.07, "vdW-DF2": -1.59}, {"member": "SiMe3(NC4H8)", "note": "1.1 per nm²; N bonded to the surface's Ti at 2.09 Å, with 3 Ti–N bonds of the slab opened; its class is unchecked against measurements", "r²SCAN+rVV10": -1.49, "rev-vdW-DF2": -1.34, "vdW-DF2": -1.85}, {"member": "SiMe3(NHSiMe3)", "note": "0.7 per nm²; N bonded to the surface's Ti at 2.14 Å, with 3 Ti–N bonds of the slab opened; its class is unchecked against measurements", "r²SCAN+rVV10": -1.13, "rev-vdW-DF2": -1.0, "vdW-DF2": -1.54}], "agreement": {"margin": 0.05, "all methods": {"on_each_member's_sign": {"agree": 9, "disagree": 0}, "on_each_pair's_order": {"agree": 32, "disagree": 0, "too_close_to_tell": 4}}, "rev-vdW-DF2 against r²SCAN+rVV10": {"on_each_member's_sign": {"agree": 9, "disagree": 0}, "on_each_pair's_order": {"agree": 33, "disagree": 0, "too_close_to_tell": 3}, "mean_difference": 0.109, "mean_absolute_difference_as_percent_of_the_mean_size": 12.1, "mean_absolute_difference_in_changes_between_members_as_percent_of_their_mean_size": 10.7}, "vdW-DF2 against r²SCAN+rVV10": {"on_each_member's_sign": {"agree": 9, "disagree": 0}, "on_each_pair's_order": {"agree": 32, "disagree": 0, "too_close_to_tell": 4}, "mean_difference": -0.273, "mean_absolute_difference_as_percent_of_the_mean_size": 30.8, "mean_absolute_difference_in_changes_between_members_as_percent_of_their_mean_size": 46.4}}}]}